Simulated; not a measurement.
{"material": "amorphous Si₆₇La₁₄Sr₁₄Sc₅ oxynitride with 22% N", "family": "silicate, aluminate and oxynitride glasses", "design": {"Al": 0, "Mg": 0, "Sr": 14, "La": 14, "Y": 0, "Sc": 5, "Ta": 0, "Ti": 0, "nitrogen": 22}, "nominal_atomic_percent": {"Si": 25.87, "La": 5.41, "Sr": 5.41, "Sc": 1.93, "O": 47.88, "N": 13.51}, "method": "One small cell of this glass, which a learned potential quenched from the melt. r²SCAN in the DFT code relaxed the atoms without spin, in a cell whose volume the potential had set, and HSE06 was run on the result. A gap lies between a cell's highest filled and lowest empty levels at Γ, so tail and defect states count. The formation energy is from the elements' crystals and O₂ and N₂ molecules, with no correction. The quench is many orders of magnitude faster than any real melt's, and the glass has no hydrogen or pores, so a deposited film may be denser or lighter. This composition may crystallise, unmix or lose nitrogen when it is really melted.", "check_against_measurements": "None of these values has been checked against measurements.", "atoms_in_the_cell": {"La": 5, "N": 11, "O": 38, "Sc": 2, "Si": 20, "Sr": 4}, "shows_crystalline_order": false, "formation_energy_ev_per_atom": -2.704, "r2scan_gap_ev": 3.241, "hse06_gap_ev": 4.178, "relaxation": {"converged": true, "steps": 7, "energy_change_ev": -0.146, "largest_force_left_ev_per_angstrom": 0.056}, "structure_from_the_learned_potential": {"cubic_cell_side_angstrom": 10.401, "positions_angstrom": {"La": [[5.008, 3.518, 6.426], [5.674, 5.062, 2.306], [1.853, 1.975, 0.347], [3.744, 9.975, 7.598], [4.831, 6.643, 8.749]], "N": [[4.187, 3.538, 3.973], [0.491, 2.062, 5.747], [1.248, 5.629, 7.661], [9.652, 7.364, 0.776], [7.672, 5.832, 3.537], [2.813, 1.017, 2.813], [0.156, 1.614, 3.085], [7.94, 1.354, 1.729], [9.961, 1.162, 0.25], [9.803, 7.904, 3.54], [7.281, 8.393, 4.78]], "O": [[8.127, 9.354, 0.006], [7.344, 8.036, 2.154], [7.129, 3.318, 3.336], [6.322, 7.552, 7.315], [7.156, 6.754, 10.218], [3.091, 5.331, 5.645], [4.82, 8.81, 9.637], [5.174, 9.509, 5.909], [1.462, 6.881, 1.764], [7.699, 0.997, 4.454], [1.26, 7.195, 5.375], [1.293, 9.702, 4.425], [4.019, 2.995, 1.415], [7.482, 9.926, 7.118], [3.652, 4.308, 8.415], [9.005, 4.979, 9.473], [5.729, 1.568, 7.62], [4.04, 6.138, 0.726], [7.226, 4.217, 5.797], [3.385, 6.054, 3.193], [3.608, 8.492, 1.684], [0.861, 9.533, 1.953], [1.455, 0.346, 7.738], [9.908, 9.076, 6.149], [9.455, 3.844, 4.475], [1.505, 4.048, 3.854], [2.225, 8.654, 9.809], [8.458, 1.788, 7.204], [6.883, 4.247, 0.605], [1.596, 4.43, 10.146], [6.438, 4.746, 8.553], [1.38, 2.919, 8.173], [3.217, 1.83, 6.572], [9.886, 3.624, 1.554], [3.178, 7.556, 7.151], [3.571, 0.479, 10.329], [5.481, 1.341, 2.97], [7.362, 1.087, 9.467]], "Sc": [[9.148, 0.554, 5.745], [10.363, 5.279, 0.561]], "Si": [[2.164, 6.452, 6.521], [3.093, 6.894, 1.769], [6.597, 8.717, 6.256], [7.22, 0.984, 7.83], [1.349, 0.28, 3.1], [8.052, 7.863, 0.68], [0.219, 8.01, 2.009], [2.976, 4.696, 4.13], [7.914, 4.4, 4.35], [1.635, 1.773, 6.953], [0.392, 2.887, 4.286], [2.019, 4.438, 8.554], [0.325, 8.44, 4.91], [8.374, 0.558, 0.249], [8.061, 7.482, 3.649], [4.0, 2.204, 2.857], [3.524, 9.24, 0.126], [7.432, 5.14, 9.77], [7.086, 1.691, 3.155], [9.567, 2.042, 1.698]], "Sr": [[5.408, 2.599, 9.923], [5.286, 9.34, 3.496], [9.398, 4.039, 7.193], [0.173, 8.798, 8.675]]}}, "structure_relaxed_by_dft": {"cubic_cell_side_angstrom": 10.401, "positions_angstrom": {"La": [[5.021, 3.509, 6.42], [5.698, 5.098, 2.29], [1.853, 2.006, 0.307], [3.736, 9.94, 7.545], [4.826, 6.634, 8.758]], "N": [[4.22, 3.563, 3.972], [0.511, 2.077, 5.758], [1.234, 5.573, 7.618], [9.645, 7.371, 0.795], [7.747, 5.833, 3.521], [2.839, 1.025, 2.869], [0.163, 1.567, 3.105], [7.953, 1.338, 1.732], [9.961, 1.032, 0.242], [9.788, 7.963, 3.553], [7.231, 8.379, 4.77]], "O": [[8.055, 9.317, 0.023], [7.305, 8.012, 2.172], [7.163, 3.345, 3.3], [6.205, 7.617, 7.294], [7.149, 6.707, 10.262], [3.096, 5.345, 5.634], [4.771, 8.813, 9.624], [5.148, 9.567, 5.825], [1.445, 6.854, 1.79], [7.71, 1.033, 4.445], [1.21, 7.199, 5.406], [1.351, 9.688, 4.46], [3.991, 2.999, 1.406], [7.444, 9.93, 7.097], [3.661, 4.296, 8.402], [9.024, 4.965, 9.522], [5.744, 1.574, 7.619], [4.027, 6.129, 0.711], [7.26, 4.221, 5.769], [3.403, 6.063, 3.18], [3.588, 8.479, 1.678], [0.921, 9.518, 1.975], [1.46, 0.368, 7.751], [9.909, 9.144, 6.153], [9.489, 3.838, 4.465], [1.546, 4.015, 3.833], [2.177, 8.652, 9.809], [8.5, 1.774, 7.247], [6.866, 4.192, 0.585], [1.615, 4.472, 10.144], [6.496, 4.741, 8.525], [1.396, 2.9, 8.228], [3.218, 1.862, 6.59], [9.977, 3.52, 1.469], [3.162, 7.538, 7.167], [3.53, 0.471, 10.37], [5.499, 1.382, 2.951], [7.351, 1.068, 9.463]], "Sc": [[9.167, 0.616, 5.726], [10.384, 5.254, 0.584]], "Si": [[2.145, 6.455, 6.525], [3.078, 6.882, 1.75], [6.539, 8.749, 6.217], [7.225, 0.975, 7.82], [1.392, 0.256, 3.131], [8.03, 7.829, 0.712], [0.224, 8.015, 2.029], [2.99, 4.711, 4.126], [7.955, 4.4, 4.328], [1.645, 1.79, 6.976], [0.415, 2.879, 4.277], [2.028, 4.436, 8.542], [0.321, 8.471, 4.934], [8.338, 0.518, 0.256], [8.051, 7.491, 3.661], [4.006, 2.227, 2.857], [3.481, 9.23, 0.115], [7.438, 5.101, 9.779], [7.097, 1.725, 3.148], [9.606, 1.948, 1.685]], "Sr": [[5.387, 2.567, 9.929], [5.227, 9.389, 3.462], [9.39, 4.069, 7.19], [0.125, 9.003, 8.78]]}}, "run_times": ["a learned potential's quench at 7 K/ps in LAMMPS, 4 melts to a run, 4 runs (399 to 401 atoms): 3,653 to 4,349 s each on 4 vCPUs (AMD EPYC).", "a learned potential's quench of 6 small cells in LAMMPS (80 atoms): 192 s on 4 vCPUs (AMD EPYC).", "r²SCAN relaxation, 6 runs (78 to 83 atoms): 40 to 117 s each on 16 vCPUs (Intel Xeon).", "r²SCAN single point, 6 runs (78 to 83 atoms): 7 to 28 s each on 16 vCPUs (Intel Xeon).", "HSE06 single point, 6 runs (78 to 83 atoms): 16 to 42 s each on 16 vCPUs (AMD EPYC, Intel Xeon)."]}